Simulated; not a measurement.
{"film": "amorphous In–Zn oxide (In:Zn = 2:1)", "defect": "one H in an oxygen vacancy", "series": "Single H atoms in oxygen vacancies in amorphous In–Zn oxide (In:Zn = 2:1), from site to site", "method": "Plane-wave PAW DFT in our DFT code, at the one k-point (¼, ¼, ¼) and at the film's own fixed lattice. r²SCAN found the structures, with the middle of a smooth cutoff at 330 eV in the searches and then at 540 eV. HSE06, DD-PBE0 and HISS are single points at those structures, at 510 eV. DD-PBE0 has 1/ε∞ = 0.246 of exact exchange, by the film's calculated ε∞, and HISS is a double range-separated hybrid. An even number of electrons was relaxed without spin, and then tested for a lower magnetic state in r²SCAN, but in the hybrids only at saddles with a narrow gap. \"HSE06, relaxed\" is no single point, but has each structure converged again in HSE06. At each charge DFT relaxed starting structures about the site, and for a full shell that stayed there a learned potential proposed more. The lowest form at the site was taken, which needn't be the lowest in the cell. Where hops were searched, it then settled, step by step, into any lower minimum that it reaches with its electrons kept, either over less than 0.2 eV or, if that minimum is no hop away, by a way no higher than its lowest hop. Values are for the settled form unless they say otherwise. Only forms with the H on metal were searched, and a hydroxyl beside trapped electrons may lie lower. Further electrons count as the defect's if a metal within 4.2 Å of the H has a good share of them, so their trap may be a new bond beside it. Some starts at −1 moved metals or an O by 1 to 3 Å to make room for one, and how fast such a form arises is unknown. The learned potential followed up only the first round of those starts, and only where that gave a new or lower form. A hop moves an O or H by over 1.5 Å to another site, or changes what an H is bonded to. It keeps any trapped electrons at every minimum and saddle on its way, and in r²SCAN has a barrier back of at least 0.15 eV. Its barrier is r²SCAN's highest saddle over the start, with no zero-point energy or correction for images. Where it has several, those within 0.1 eV of that one were tested too, and some lower ones, as where its prefactor is large. Its rate adds the waiting time over any of them that lengthens the wait by a quarter or more in some method. An untested one may still be the slowest. A rate is along that one way, and counts no time in any minimum but the start. A hop's end may fall further. A single hop may be undone, so these aren't the activation energies of diffusion. Climbing-image nudged elastic bands (NEBs) ran towards the likeliest neighbouring minima. A saddle was sought at each hump, and any that converged was relaxed down both sides, until saddles, or NEBs with no hump, joined the two ends, or a few rounds had run. The lowest hops found are given, with each sort of end in turn. Rates are from harmonic transition-state theory with quantum modes and no thermal expansion, times Skodje and Truhlar's tunnelling factor for a parabolic barrier. A prefactor is one saddle's rate divided by exp(−barrier/kT), so it includes the zero-point energy, which the barrier leaves out. Every method's rate has r²SCAN's prefactor, in which any other mode within 15 cm⁻¹ of zero counts as 15. The modes are the whole cell's, at the lower cutoff. Structures and charges are r²SCAN's. In, Ga and Zn count as bonded to O within 2.65, 2.35 and 2.5 Å, and to H within 2.45, 2.2 and 2.25. A bond to O is broken or made if it passes that by 0.15 Å on both sides. Coordinates are in Å from the O, the vacant site, the H or the middle of two H.", "film's_making": "The film is modelled by 8 cubic, periodic and stoichiometric cells of 168 atoms, with no surface and no hydrogen of their own. A learned potential cooled each from a melt, at 30 K/ps from 1,900 to 700 K, at no pressure. Most compositions were cooled more slowly, but those like this one then tend to crystallise. r²SCAN relaxed the cells to zero pressure, though a cube keeps a shear stress of about 1 GPa, and aged them: it put a vacancy (neutral, and +2) or a proton at each O, or a hydride beside each metal atom, relaxed, undid that and relaxed again, and kept any form that was over 0.04 eV lower with no O–O or metal–metal bond. A wider search can still find lower ones. A sputtered or ALD film isn't made so, and its structure may differ.", "known_errors": "At 34 sites r²SCAN's search was repeated with twice the effort and another seed. Of their 50 lowest barriers, 37 stayed within 0.05 eV. The rest moved by a median of 24%, and three several-fold, mostly as the defect began in another form. At the full cutoff and with opposite finite differences, 12 hops' r²SCAN prefactors moved by 0.08 of a decade (root mean square; 20%), but the harmonic approximation itself wasn't tested. Converged again in cells eight times as large, in r²SCAN at the lower cutoff, 61 barriers moved by 0.10 eV (root mean square; 12% of their mean), and most where the defect rearranges the film widely. Nine more had saddles whose filled level lay over r²SCAN's conduction edge or within 0.3 eV of it, and at least four of those ionised. Even with their electrons kept at the defect, the nine fell by 25% on average (17% in HSE06 at those structures), and two by over 75%. At the same structures, 31 r²SCAN barriers differed in VASP by 0.05 eV (root mean square; 6%). Against the RPA at the same structures, 36 barriers of defects with H were on average 12% lower in r²SCAN, and 7 to 8% in HSE06 and DD-PBE0, while HISS's scattered by 12%. For 24 of bare vacancies, the root mean square difference was 5% in HSE06 and DD-PBE0, 10% in r²SCAN and 14% in HISS.", "lab_check": "We found no measured barrier or rate that is known to be this defect's, so these values are unchecked. Models of films' anneals and transistors' drift that were built on like calculations have missed their tests against measurements.", "cell": {"atoms": "In48 Zn24 O96", "side_Å": 13.01, "film's_density_g/cm³": 6.48}, "site": "cell 6, site 158 (In3), an O that was chosen at random, apart from its cell's others", "charges": [{"charge": "+1", "start": {"vacant_O_site_in_the_perfect_film": {"its_metals_(and_how_many_O_each_has)": "In at 2.09 Å (6 O), In at 2.09 Å (5 O), In at 2.12 Å (5 O)", "Bader_charge_e": -1.28, "electron's_potential_energy_over_the_mean_at_O_eV": 0.17}, "hydrogen_is": "H on metal", "hydrogen": [{"nearest_O_Å": 2.619, "its_metals": "In at 1.88 Å (4 O), In at 1.95 Å (5 O)", "Bader_charge_e": -0.45}]}, "search": "36 relaxations at neighbouring places, 26 NEBs and 30 saddles", "hops": [{"hop": "from H on metal to a hydroxyl", "saddles_on_the_way": 1, "H_moves_Å": [2.14], "film's_change": {"furthest_move": "In by 0.55 Å", "move_over_0.5_Å": "1 In", "bonds_broken": "1 In–O"}, "saddle": {"its_unstable_mode_moves_most": "H", "hydrogen": [{"nearest_O_Å": 1.49, "its_metals": "In at 2.05 Å (5 O), In at 2.09 Å (4 O)", "Bader_charge_e": -0.09}], "atoms_within_3.5_Å_of_the_moving_H_xyz": "H 0.00 0.00 0.00; O -1.18 -0.54 0.74; In 0.95 0.65 1.70; In 1.73 0.32 -1.12; In -2.16 -1.39 -0.90; O -0.74 2.09 1.58; O 2.86 0.04 0.81; O -0.58 -2.46 -1.86; In -2.54 0.84 1.64; Zn 1.13 -2.86 -0.91; O 1.02 0.56 -3.12; O 0.84 -3.09 0.96; O -2.12 -0.11 -2.60; O 2.52 -1.56 -1.67; Zn -1.49 3.06 -0.02; Zn -0.36 -0.83 -3.28; O 1.41 -0.87 3.04", "imaginary_wavenumber_cm⁻¹": 1198}, "end": {"hydrogen_is": "a hydroxyl", "hydrogen": [{"nearest_O_Å": 0.974, "next_O_Å": 2.4, "between_those_O_Å": 3.0, "nearest_O's_metals": "In at 2.19 Å (5 O), In at 2.30 Å (5 O), In at 2.53 Å (6 O)", "Bader_charge_e": 0.55}], "trapped_electrons": {"of_the_highest_filled_level": "In with 4 O has 16% (and gains 0.53 e), In with 4 O has 14% (and gains 0.54 e)", "closest_of_those_metals": "In–In at 2.81 Å, against 3.27 in the perfect film"}}, "end_over_the_start_eV": {"r²SCAN": -0.19, "HSE06": -0.31, "DD-PBE0": -0.3, "HISS": -0.21, "HSE06, relaxed": -0.32}, "barrier_eV": {"r²SCAN": 0.84, "HSE06": 0.8, "DD-PBE0": 0.81, "HISS": 0.93, "HSE06, relaxed": 0.8}, "barrier's_range_across_methods": {"eV": 0.13, "percent_of_their_mean": 16}, "zero-point_change_eV": -0.06, "rates": {"100 °C": {"prefactor_THz": 150.0, "log10_of_the_rate_per_second": {"r²SCAN": 2.9, "HSE06": 3.4, "DD-PBE0": 3.3, "HISS": 1.6, "HSE06, relaxed": 3.4}, "range_in_decades": 1.8, "H's_rate_over_D's": 3.5}, "250 °C": {"prefactor_THz": 58.0, "log10_of_the_rate_per_second": {"r²SCAN": 5.7, "HSE06": 6.1, "DD-PBE0": 6.0, "HISS": 4.8, "HSE06, relaxed": 6.1}, "range_in_decades": 1.3, "H's_rate_over_D's": 2.1}, "400 °C": {"prefactor_THz": 41.0, "log10_of_the_rate_per_second": {"r²SCAN": 7.3, "HSE06": 7.6, "DD-PBE0": 7.6, "HISS": 6.7, "HSE06, relaxed": 7.6}, "range_in_decades": 1.0, "H's_rate_over_D's": 1.8}}}, {"hop": "H moves among the metals", "saddles_on_the_way": 1, "H_moves_Å": [3.36], "film's_change": {"furthest_move": "O by 1.25 Å", "move_over_0.5_Å": "2 O and 1 In", "bonds_broken": "3 In–O and 1 Zn–O", "bonds_made": "1 In–O"}, "saddle": {"its_unstable_mode_moves_most": "H", "hydrogen": [{"nearest_O_Å": 2.551, "its_metals": "In at 1.88 Å (5 O)", "Bader_charge_e": -0.47}], "atoms_within_3.5_Å_of_the_moving_H_xyz": "H 0.00 0.00 0.00; In -1.47 -0.97 0.64; In 0.31 -1.25 -2.20; O -0.60 -2.37 -0.73; O 0.70 0.80 -2.37; O -0.80 0.40 2.50; In 2.76 -0.77 0.36; In 1.40 2.40 -1.03; O 0.80 2.75 0.93; In 0.93 1.57 2.57; O -3.02 0.62 0.66; O -0.78 -2.37 2.08; O 3.04 1.05 -0.69; O 2.44 -1.51 -1.62; O 2.58 0.33 2.26; O -0.63 3.09 -1.47", "imaginary_wavenumber_cm⁻¹": 91}, "end": {"hydrogen_is": "H on metal", "hydrogen": [{"nearest_O_Å": 2.612, "its_metals": "In at 1.87 Å (5 O), In at 2.31 Å (4 O)", "Bader_charge_e": -0.48}]}, "end_over_the_start_eV": {"r²SCAN": 0.91, "HSE06": 0.75, "DD-PBE0": 0.76, "HISS": 0.64, "HSE06, relaxed": 0.75}, "barrier_eV": {"r²SCAN": 1.18, "HSE06": 1.01, "DD-PBE0": 1.02, "HISS": 0.89, "HSE06, relaxed": 1.01}, "barrier's_range_across_methods": {"eV": 0.29, "percent_of_their_mean": 29}, "zero-point_change_eV": 0.01, "rates": {"100 °C": {"prefactor_THz": 6.8, "log10_of_the_rate_per_second": {"r²SCAN": -3.2, "HSE06": -0.8, "DD-PBE0": -0.9, "HISS": 0.8, "HSE06, relaxed": -0.8}, "range_in_decades": 3.9, "H's_rate_over_D's": 1.4}, "250 °C": {"prefactor_THz": 7.2, "log10_of_the_rate_per_second": {"r²SCAN": 1.5, "HSE06": 3.2, "DD-PBE0": 3.1, "HISS": 4.3, "HSE06, relaxed": 3.1}, "range_in_decades": 2.8, "H's_rate_over_D's": 1.3}, "400 °C": {"prefactor_THz": 7.3, "log10_of_the_rate_per_second": {"r²SCAN": 4.0, "HSE06": 5.3, "DD-PBE0": 5.3, "HISS": 6.2, "HSE06, relaxed": 5.3}, "range_in_decades": 2.2, "H's_rate_over_D's": 1.2}}}, {"hop": "from H on metal to a hydroxyl", "saddles_on_the_way": 1, "H_moves_Å": [2.69], "film's_change": {"furthest_move": "O by 0.61 Å", "move_over_0.5_Å": "1 O", "bonds_broken": "1 In–O", "bonds_made": "1 Zn–O"}, "saddle": {"its_unstable_mode_moves_most": "H", "hydrogen": [{"nearest_O_Å": 1.549, "its_metals": "In at 2.03 Å (4 O)", "Bader_charge_e": -0.05}], "atoms_within_3.5_Å_of_the_moving_H_xyz": "H 0.00 0.00 0.00; O -1.27 -0.27 -0.84; In 2.02 -0.11 -0.08; Zn 0.04 -1.31 -2.09; In -1.66 -1.85 0.50; O 1.41 0.12 -2.14; O -0.88 -1.30 2.41; In 1.01 -0.09 2.78; Zn -1.16 2.56 1.08; O -0.25 -2.93 -0.68; O -0.47 1.53 2.66; O -0.31 3.04 -0.61", "imaginary_wavenumber_cm⁻¹": 1272}, "end": {"hydrogen_is": "a hydroxyl", "hydrogen": [{"nearest_O_Å": 0.972, "next_O_Å": 2.47, "between_those_O_Å": 2.97, "nearest_O's_metals": "Zn at 2.18 Å (4 O), In at 2.26 Å (5 O), In at 2.51 Å (6 O)", "Bader_charge_e": 0.58}], "trapped_electrons": {"of_the_highest_filled_level": "In with 4 O has 17% (and gains 0.56 e), In with 4 O has 16% (and gains 0.52 e)", "closest_of_those_metals": "In–In at 2.79 Å, against 3.27 in the perfect film"}}, "end_over_the_start_eV": {"r²SCAN": -0.41, "HSE06": -0.56, "DD-PBE0": -0.55, "HISS": -0.5, "HSE06, relaxed": -0.58}, "barrier_eV": {"r²SCAN": 1.42, "HSE06": 1.48, "DD-PBE0": 1.5, "HISS": 1.77, "HSE06, relaxed": 1.48}, "barrier's_range_across_methods": {"eV": 0.35, "percent_of_their_mean": 23}, "zero-point_change_eV": -0.09, "rates": {"100 °C": {"prefactor_THz": 7600.0, "log10_of_the_rate_per_second": {"r²SCAN": -3.3, "HSE06": -4.2, "DD-PBE0": -4.3, "HISS": -8.1, "HSE06, relaxed": -4.1}, "range_in_decades": 4.7, "H's_rate_over_D's": 4.2}, "250 °C": {"prefactor_THz": 2300.0, "log10_of_the_rate_per_second": {"r²SCAN": 1.7, "HSE06": 1.1, "DD-PBE0": 0.9, "HISS": -1.7, "HSE06, relaxed": 1.1}, "range_in_decades": 3.4, "H's_rate_over_D's": 2.3}, "400 °C": {"prefactor_THz": 1500.0, "log10_of_the_rate_per_second": {"r²SCAN": 4.5, "HSE06": 4.1, "DD-PBE0": 4.0, "HISS": 1.9, "HSE06, relaxed": 4.1}, "range_in_decades": 2.6, "H's_rate_over_D's": 1.8}}, "notes": ["Its prefactor is unusually large, as the modes are much softer at the saddle. The harmonic rate may be too high."]}]}], "note_on_the_runs": "A run of rough relaxations has up to four, with the time of all and the steps of the longest.", "run_times": ["rough r²SCAN relaxations of a search, in our DFT code, 6 runs (168 atoms): 228 to 334 s each on 8 vCPUs (AMD EPYC).", "rough r²SCAN relaxations of a search, in our DFT code, 3 runs (168 atoms): 430 to 543 s each on 4 vCPUs (AMD EPYC).", "rough r²SCAN bands, with their saddles and descents, in our DFT code, 26 runs (168 atoms): 142 to 1,233 s each on 8 vCPUs (AMD EPYC).", "r²SCAN saddle search and single point, in our DFT code, 3 runs (168 atoms): 216 to 277 s each on 8 vCPUs (AMD EPYC).", "single points in HSE06, DD-PBE0, HISS, with the search for lower states, in our DFT code, 3 runs (168 atoms): 45 to 47 s each on one H200.", "HSE06 saddle search and single point, in our DFT code, 3 runs (168 atoms): 33 to 37 s each on one H200.", "r²SCAN relaxation and single point, in our DFT code, 3 runs (168 atoms): 167 to 220 s each on 8 vCPUs (AMD EPYC).", "HSE06 relaxation and single point, in our DFT code, 2 runs (168 atoms): 21 to 22 s each on one H200.", "the whole cell's rough r²SCAN force constants, by finite differences, in our DFT code (168 atoms): 192 s on one H100.", "the whole cell's rough r²SCAN force constants, by finite differences, in our DFT code, 3 runs (168 atoms): 161 to 223 s each on one H200.", "single points in HSE06, DD-PBE0, HISS, with the search for lower states, in our DFT code, 3 runs (168 atoms): 47 to 117 s each on one H100.", "HSE06 relaxation and single point, in our DFT code (168 atoms): 24 s on one H100."]}